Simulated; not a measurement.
{"series": "I in conducting carbides, at vacancies", "what_changes": "the host", "about": "These values are gathered from the members' own records, and the series may have further members that aren't given here. A pair of members is compared in the methods that have both. The methods disagree on it if two put it in opposite orders, each by more than any stated margin, and it's otherwise too close to tell if one is within that margin. Signs are counted likewise. A percentage is null where the mean size is within the margin. Agreement between methods doesn't show that they're right.", "quantities": [{"quantity": "the static solution energy from the guest's element, with the removed atom going to its own pure element, in eV", "methods_and_checks": ["The guest's element is taken as I₂ gas, which is not its standard state. Calculated in VASP, in an ideal crystal, at r²SCAN's structures, which began from learned potentials' searches. The other methods are single points. We found no sound measurement for this sort of guest and host, so these values are unchecked."], "members": [{"member": "TiC (C site)", "note": "In the lowest interstitial at least one of the host's atoms has left its own site, which may take a high barrier. The values assume that such an atom stays near, though it may go off altogether and leave the guest with a vacancy. Its own record lists a doubt.", "r²SCAN": 6.61, "r²SCAN+rVV10": 6.43, "PBEsol": 6.08, "RPBE": 6.61}, {"member": "TiC (Ti site)", "note": "In the lowest interstitial at least one of the host's atoms has left its own site, which may take a high barrier. The values assume that such an atom stays near, though it may go off altogether and leave the guest with a vacancy. That vacancy isn't a plain one: when alone a host atom leaves its site. Its own record lists a doubt.", "r²SCAN": 10.32, "r²SCAN+rVV10": 10.08, "PBEsol": 9.39, "RPBE": 9.9}, {"member": "Ti₂AlC (Al site)", "note": "In the lowest interstitial at least one of the host's atoms has left its own site, which may take a high barrier. The values assume that such an atom stays near, though it may go off altogether and leave the guest with a vacancy. Its own record lists a doubt.", "r²SCAN": 0.67, "r²SCAN+rVV10": 0.39, "PBEsol": 0.11, "RPBE": 0.99}, {"member": "Ti₂AlC (C site)", "note": "In the lowest interstitial at least one of the host's atoms has left its own site, which may take a high barrier. The values assume that such an atom stays near, though it may go off altogether and leave the guest with a vacancy. That vacancy isn't a plain one: with the guest a host atom leaves its site. The guest is hardly bound, or repelled, at the places tried near that vacancy, and one further off may bind it more. Its own record lists a doubt.", "r²SCAN": 4.86, "r²SCAN+rVV10": 4.6, "PBEsol": 4.21, "RPBE": 4.87}, {"member": "Ti₂AlC (Ti site)", "note": "In the lowest interstitial at least one of the host's atoms has left its own site, which may take a high barrier. The values assume that such an atom stays near, though it may go off altogether and leave the guest with a vacancy. That vacancy isn't a plain one: when alone a host atom takes another element's site, and with the guest a host atom takes another element's site. Its own record lists a doubt.", "r²SCAN": 2.54, "r²SCAN+rVV10": 2.29, "PBEsol": 1.99, "RPBE": 2.75}, {"member": "Mo₂C (C site)", "note": "This crystal has empty places, and in the lowest interstitial at least one of its atoms has left its own site, which may take a high barrier. The values assume that such an atom stays near, though it may go off altogether and leave the guest with a vacancy. By the quicker settings, the guest in the undisturbed crystal lies about 1.3 eV higher, and would have a higher solution energy, a stronger binding to vacancies and perhaps a lower barrier, by up to that much. That vacancy isn't a plain one: with the guest a host atom leaves its site. Its own record lists a doubt.", "r²SCAN": 8.52, "r²SCAN+rVV10": 8.34, "PBEsol": 8.14, "RPBE": 8.66}, {"member": "Mo₂C (Mo site)", "note": "This crystal has empty places, and in the lowest interstitial at least one of its atoms has left its own site, which may take a high barrier. The values assume that such an atom stays near, though it may go off altogether and leave the guest with a vacancy. By the quicker settings, the guest in the undisturbed crystal lies about 1.3 eV higher, and would have a higher solution energy, a stronger binding to vacancies and perhaps a lower barrier, by up to that much. That vacancy isn't a plain one: with the guest a host atom leaves its site. Its own record lists a doubt.", "r²SCAN": 5.44, "r²SCAN+rVV10": 5.23, "PBEsol": 4.97, "RPBE": 5.53}, {"member": "TaC (C site)", "note": "Its own record lists a doubt.", "r²SCAN": 9.44, "r²SCAN+rVV10": 9.23, "PBEsol": 8.83, "RPBE": 9.41}, {"member": "TaC (Ta site)", "note": "Its own record lists a doubt.", "r²SCAN": 10.33, "r²SCAN+rVV10": 10.07, "PBEsol": 9.34, "RPBE": 10.04}, {"member": "WC (C site)", "note": "Its own record lists a doubt.", "r²SCAN": 9.83, "r²SCAN+rVV10": 9.6, "PBEsol": 9.2, "RPBE": 9.84}, {"member": "WC (W site)", "note": "Its own record lists a doubt.", "r²SCAN": 9.49, "r²SCAN+rVV10": 9.23, "PBEsol": 8.61, "RPBE": 9.27}], "agreement": {"margin": 0.03, "all methods": {"on_each_member's_sign": {"agree": 11, "disagree": 0}, "on_each_pair's_order": {"agree": 53, "disagree": 2}}, "r²SCAN+rVV10 against r²SCAN": {"on_each_member's_sign": {"agree": 11, "disagree": 0}, "on_each_pair's_order": {"agree": 53, "disagree": 0, "too_close_to_tell": 2}, "mean_difference": -0.233, "mean_absolute_difference_as_percent_of_the_mean_size": 3.3, "mean_absolute_difference_in_changes_between_members_as_percent_of_their_mean_size": 1.0}, "PBEsol against r²SCAN": {"on_each_member's_sign": {"agree": 11, "disagree": 0}, "on_each_pair's_order": {"agree": 53, "disagree": 1, "too_close_to_tell": 1}, "mean_difference": -0.653, "mean_absolute_difference_as_percent_of_the_mean_size": 9.2, "mean_absolute_difference_in_changes_between_members_as_percent_of_their_mean_size": 5.9}, "RPBE against r²SCAN": {"on_each_member's_sign": {"agree": 11, "disagree": 0}, "on_each_pair's_order": {"agree": 53, "disagree": 1, "too_close_to_tell": 1}, "mean_difference": -0.0164, "mean_absolute_difference_as_percent_of_the_mean_size": 2.2, "mean_absolute_difference_in_changes_between_members_as_percent_of_their_mean_size": 6.7}}}, {"quantity": "the static binding energy of an interstitial guest to the vacancy, positive where they attract, in eV", "methods_and_checks": ["Calculated in VASP, in an ideal crystal, at r²SCAN's structures, which began from learned potentials' searches. The other methods are single points. We found no sound measurement for this sort of guest and host, so these values are unchecked."], "members": [{"member": "TiC (C site)", "note": "In the lowest interstitial at least one of the host's atoms has left its own site, which may take a high barrier. The values assume that such an atom stays near, though it may go off altogether and leave the guest with a vacancy. Its own record lists a doubt.", "r²SCAN": 4.0, "r²SCAN+rVV10": 4.13, "PBEsol": 3.46, "RPBE": 3.33}, {"member": "TiC (Ti site)", "note": "In the lowest interstitial at least one of the host's atoms has left its own site, which may take a high barrier. The values assume that such an atom stays near, though it may go off altogether and leave the guest with a vacancy. That vacancy isn't a plain one: when alone a host atom leaves its site. Its own record lists a doubt.", "r²SCAN": 5.93, "r²SCAN+rVV10": 6.26, "PBEsol": 5.26, "RPBE": 4.84}, {"member": "Ti₂AlC (Al site)", "note": "In the lowest interstitial at least one of the host's atoms has left its own site, which may take a high barrier. The values assume that such an atom stays near, though it may go off altogether and leave the guest with a vacancy. Its own record lists a doubt.", "r²SCAN": 3.85, "r²SCAN+rVV10": 3.96, "PBEsol": 3.91, "RPBE": 3.63}, {"member": "Ti₂AlC (C site)", "note": "In the lowest interstitial at least one of the host's atoms has left its own site, which may take a high barrier. The values assume that such an atom stays near, though it may go off altogether and leave the guest with a vacancy. That vacancy isn't a plain one: with the guest a host atom leaves its site. The guest is hardly bound, or repelled, at the places tried near that vacancy, and one further off may bind it more. Its own record lists a doubt.", "r²SCAN": 0.0, "r²SCAN+rVV10": -0.01, "PBEsol": -0.03, "RPBE": -0.02}, {"member": "Ti₂AlC (Ti site)", "note": "In the lowest interstitial at least one of the host's atoms has left its own site, which may take a high barrier. The values assume that such an atom stays near, though it may go off altogether and leave the guest with a vacancy. That vacancy isn't a plain one: when alone a host atom takes another element's site, and with the guest a host atom takes another element's site. Its own record lists a doubt.", "r²SCAN": 3.47, "r²SCAN+rVV10": 3.56, "PBEsol": 3.52, "RPBE": 3.31}, {"member": "Mo₂C (C site)", "note": "This crystal has empty places, and in the lowest interstitial at least one of its atoms has left its own site, which may take a high barrier. The values assume that such an atom stays near, though it may go off altogether and leave the guest with a vacancy. By the quicker settings, the guest in the undisturbed crystal lies about 1.3 eV higher, and would have a higher solution energy, a stronger binding to vacancies and perhaps a lower barrier, by up to that much. That vacancy isn't a plain one: with the guest a host atom leaves its site. Its own record lists a doubt.", "r²SCAN": 1.41, "r²SCAN+rVV10": 1.41, "PBEsol": 1.42, "RPBE": 1.38}, {"member": "Mo₂C (Mo site)", "note": "This crystal has empty places, and in the lowest interstitial at least one of its atoms has left its own site, which may take a high barrier. The values assume that such an atom stays near, though it may go off altogether and leave the guest with a vacancy. By the quicker settings, the guest in the undisturbed crystal lies about 1.3 eV higher, and would have a higher solution energy, a stronger binding to vacancies and perhaps a lower barrier, by up to that much. That vacancy isn't a plain one: with the guest a host atom leaves its site. Its own record lists a doubt.", "r²SCAN": 5.99, "r²SCAN+rVV10": 6.16, "PBEsol": 6.42, "RPBE": 5.96}, {"member": "TaC (C site)", "note": "Its own record lists a doubt.", "r²SCAN": 5.33, "r²SCAN+rVV10": 5.45, "PBEsol": 5.35, "RPBE": 5.0}, {"member": "TaC (Ta site)", "note": "Its own record lists a doubt.", "r²SCAN": 7.24, "r²SCAN+rVV10": 7.56, "PBEsol": 8.57, "RPBE": 7.32}, {"member": "WC (C site)", "note": "Its own record lists a doubt.", "r²SCAN": 7.18, "r²SCAN+rVV10": 7.28, "PBEsol": 7.08, "RPBE": 6.68}, {"member": "WC (W site)", "note": "Its own record lists a doubt.", "r²SCAN": 11.39, "r²SCAN+rVV10": 11.67, "PBEsol": 11.77, "RPBE": 10.92}], "agreement": {"margin": 0.03, "all methods": {"on_each_member's_sign": {"agree": 10, "disagree": 0, "too_close_to_tell": 1}, "on_each_pair's_order": {"agree": 51, "disagree": 4}}, "r²SCAN+rVV10 against r²SCAN": {"on_each_member's_sign": {"agree": 10, "disagree": 0, "too_close_to_tell": 1}, "on_each_pair's_order": {"agree": 54, "disagree": 1}, "mean_difference": 0.149, "mean_absolute_difference_as_percent_of_the_mean_size": 3.0, "mean_absolute_difference_in_changes_between_members_as_percent_of_their_mean_size": 3.8}, "PBEsol against r²SCAN": {"on_each_member's_sign": {"agree": 10, "disagree": 0, "too_close_to_tell": 1}, "on_each_pair's_order": {"agree": 52, "disagree": 3}, "mean_difference": 0.0855, "mean_absolute_difference_as_percent_of_the_mean_size": 6.5, "mean_absolute_difference_in_changes_between_members_as_percent_of_their_mean_size": 15.9}, "RPBE against r²SCAN": {"on_each_member's_sign": {"agree": 10, "disagree": 0, "too_close_to_tell": 1}, "on_each_pair's_order": {"agree": 52, "disagree": 2, "too_close_to_tell": 1}, "mean_difference": -0.313, "mean_absolute_difference_as_percent_of_the_mean_size": 6.5, "mean_absolute_difference_in_changes_between_members_as_percent_of_their_mean_size": 11.2}}}]}